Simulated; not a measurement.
{"material": "P4/nmm WO₃(001) on P-43m Cu₃VSe₄(100)", "family": "junctions of semiconductors and insulators", "design": {"substrate": "Cu3VSe4", "film": "WO3", "fit": 1}, "method": "One abrupt interface between two stoichiometric slabs in vacuum, at 0 K, with the film strained to the substrate. Indices are on the axes of each space group's standard setting. Each crystal was relaxed beforehand in r²SCAN+rVV10 in VASP. The learned potential PET-MAD ranked its faces and endings, and with D3 chose the arrangement, and but for magnetic metals and some other magnets set the film's thinning and inner displacements and each slab's far face, which DFT holds as they are. r²SCAN+rVV10 in our DFT code (PAW, 480 eV, dipole correction) relaxed up to 6 Å on each side of the interface, and the same atoms of each slab alone, for up to three pairs of endings. The values are those of the pair with the highest work of separation less the cost of its two cuts, which is the potential's less what the bare slabs gain in DFT. That pair's bare substrate is then looked up in a table, made once beforehand, of the slabs that this library's calculations relaxed for the same cut of that face. The lowest in the same cell and on the same k-mesh is taken, unless one on another mesh, or in a smaller cell that tiles this one, is clearly lower. Any with more paired anions is passed over. The table's slab is run as it stands, in this cell and on this k-mesh, and here it's 0.22 J/m² lower than the search's own. So the work of separation, the substrate's bare levels and the dipole are that slab's. The bare film is the search's own, and may not be its lowest. The film is then joined to that slab again, as it is wherever under 0.5 J/m² of work is left. On that build the new cell ends 0.07 J/m² above the first, so the first is reported, with none of its values from that build. The field that carries the joined cell's band edges to the interface is still fitted with the search's own slab. Band edges are those of the unstrained bulk crystals in HSE06, plus any spin–orbit shift, lined up by the atoms' potentials in each slab's middle, and followed to the interface along any field there. The spin–orbit shifts of Cu₃VSe₄ and WO₃ are from r²SCAN in VASP. A bare slab's levels follow its field only until a band edge reaches the Fermi level, but the dipole follows it all the way, as the joined cell's levels do.", "check_against_measurements": {"summary": "The valence offsets were compared with published measurements on 103 pairs, whatever face was measured, and the conduction offsets on 40, many of them derived from measured gaps. They were 0.91 and 0.93 eV off (root mean square). Half of the valence offsets were within 0.38 eV, but 19 missed by over 1 eV, and the worst by 3.9 eV. Sorted afterwards, those with a face that is said to be made neutral by a partly filled plane, or with a warning of a field, did no better than predicting no change, and those with a gap of over 6 eV were about 1.2 eV off. The work and the dipole are unchecked. About a fifth of the library was added after this comparison: most of its magnets, ordered alloys and semimetals, every crystal of over 24 atoms, and those with Pr, Nd or a noble gas.", "properties": {"valence offset": {"bar": "missed, with a mean error in a change of 0.92 eV, against a bar of 0.35 and 1.76 for predicting no change", "least_change_taken_as_resolved": "0.95 eV"}, "conduction offset": {"bar": "missed, with a mean error in a change of 0.70 eV, against a bar of 0.35 and 1.42 for predicting no change", "least_change_taken_as_resolved": "0.95 eV"}}}, "warnings": ["Nothing tests how far the two crystals would react in time, or whether this interface could be grown. Other faces, endings or oxygen contents can give very different values."], "caution": "Some of these results are doubtful; see the notes after them.", "substrate": {"formula": "Cu3VSe4", "space_group": "P-43m", "lattice_lengths_A": [5.546, 5.546, 5.546], "face": "(100)", "cells_in_the_ending": 2, "outer_planes_before_relaxing": "Cu, Se₄ at 1.4 Å, Cu₄V₂ at 2.8 Å", "on_the_relaxed_bare_face": "each element's outermost atom lies at a depth of 0.0 Å for Se, 1.3 Å for Cu and 1.4 Å for V", "hse06_gap_eV": 1.7, "r2scan_rvv10_gap_without_spin_orbit_coupling_eV": 0.99, "spin_orbit_coupling_included": true, "bare_ionisation_energy_eV": 5.93, "bare_electron_affinity_eV": 4.24}, "film": {"formula": "WO3", "space_group": "P4/nmm", "lattice_lengths_A": [5.302, 5.302, 3.92], "face": "(001)", "cells_in_the_ending": 1, "outer_planes_before_relaxing": "O, WO₄ at 2.0 Å, W at 2.3 Å (the cut goes through a plane of O₂, and leaves it partly filled, with O)", "on_the_relaxed_bare_face": "each element's outermost atom lies at a depth of 0.0 Å for O and 1.6 Å for W", "note": "The lattice lengths are the unstrained crystal's, and the bare levels the strained film's.", "hse06_gap_eV": 1.66, "r2scan_rvv10_gap_without_spin_orbit_coupling_eV": 0.94, "spin_orbit_coupling_included": true, "bare_ionisation_energy_eV": null, "bare_electron_affinity_eV": null}, "fit": "2 cells of WO₃(001) on 2 of Cu₃VSe₄(100), with [1-10] along [011], in 61.5 Å² and 160 atoms; the film is strained by +4.6% and +4.6% in the plane and −5.0% along its normal", "values": {"valence_offset_eV": -2.52, "conduction_offset_eV": -2.55, "work_of_separation_J_per_m2": 0.39, "shortest_distance_across_A": 2.01, "interface_dipole_eV": 0.03, "alignment": "a broken gap (type III), with the lower conduction edge in WO₃ and the higher valence edge in Cu₃VSe₄"}, "standard_errors": {"valence_offset_eV": 0.2, "conduction_offset_eV": 0.2, "interface_dipole_eV": 0.2}, "definitions": {"valence_offset_eV": "The film's valence edge less the substrate's.", "conduction_offset_eV": "The film's conduction edge less the substrate's.", "work_of_separation_J_per_m2": "The energy to part the interface into two relaxed slabs, with the film still strained.", "shortest_distance_across_A": "The shortest distance between an atom of the substrate and one of the film.", "interface_dipole_eV": "How far joining raises the film's levels against the substrate's, from where a common vacuum level puts them.", "standard_errors": "Rough allowances for tied endings, a field in a slab, charge in r²SCAN's bands or a semimetal's gap on the k-mesh. They aren't statistical, and leave out the method's own error."}, "search": ["the learned potential PET-MAD, with D3's dispersion, relaxed 32 placings, and has a work of separation of 0.78 J/m² for this one, against its own bare slabs", "Cu₃VSe₄(100) is made neutral by a partly filled outer plane, and ends, before relaxing and in 2 cells of its face, in Cu, Se₄ at 1.4 Å, Cu₄V₂ at 2.8 Å", "WO₃ ends, before relaxing and in one cell of its face, in O, WO₄ at 2.0 Å, W at 2.3 Å (the cut goes through a plane of O₂, and leaves it partly filled, with O)"], "other_endings": [], "bonding": "shortest distance across 2.01 Å (O–Cu, the film's atom first); contacts within 1.17 times their covalent radii and 0.7 Å of both atoms' shortest: O–Cu 3.3 per nm² at 2.01–2.03 Å", "structure": {"cell_A": [[5.546, 5.546, 0.0], [-5.546, 5.546, 0.0], [0.0, 0.0, 57.6]], "symbols": "Cu Se Se Se Se Cu Cu V Cu Cu V Se Se Se Se Cu Cu Se Se Se Se Cu Cu V Cu Cu V Se Se Se Se Cu Cu Se Se Se Se Cu Cu V Cu Cu V Se Se Se Se Cu Cu Se Se Se Se Cu Cu V Cu Cu V Se Se Se Se Cu O W O O O O W O O W O O O O W O O W O O O O W O O W O O O O W O O W O O O O W O O W O O O O W O O W O O O O W O O W O O O O W O O W O O O O W O O W O O O O W O O W O O O O W O O W O O O O W O", "substrate_atoms": 64, "positions_from_the_learned_potential_A": [[2.76, 2.77, 6.56], [-1.39, 9.7, 7.71], [1.38, 1.38, 7.71], [-1.47, 4.08, 7.66], [1.46, 7.0, 7.65], [0.02, 8.27, 9.04], [2.73, 5.56, 9.04], [-2.78, 8.31, 9.1], [-0.02, 2.81, 9.05], [-2.74, 5.52, 9.04], [2.77, 8.31, 9.02], [1.41, 4.13, 10.42], [-1.42, 6.96, 10.42], [1.41, 9.67, 10.4], [4.13, 6.96, 10.4], [2.77, 2.77, 11.83], [-2.77, 2.77, 11.83], [4.13, 4.13, 13.24], [-4.13, 6.96, 13.24], [-1.42, 4.13, 13.24], [1.42, 6.96, 13.24], [-0.0, 8.32, 14.6], [2.77, 5.55, 14.6], [2.77, 2.77, 14.6], [-0.0, 2.77, 14.6], [-2.77, 5.55, 14.6], [-2.77, 2.77, 14.6], [1.42, 4.13, 15.96], [-1.42, 6.96, 15.96], [1.42, 9.68, 15.96], [-1.42, 1.42, 15.96], [2.77, 2.77, 17.37], [-2.77, 2.77, 17.37], [4.13, 4.13, 18.79], [-4.13, 6.96, 18.79], [-1.42, 4.13, 18.79], [1.42, 6.96, 18.79], [-0.0, 8.32, 20.15], [2.77, 5.55, 20.15], [2.77, 2.77, 20.15], [-0.0, 2.77, 20.15], [-2.77, 5.55, 20.15], [-2.77, 2.77, 20.15], [1.42, 4.13, 21.5], [-1.42, 6.96, 21.5], [1.42, 9.68, 21.5], [-1.42, 1.42, 21.5], [2.78, 2.78, 22.93], [-2.76, 2.79, 22.92], [4.14, 4.14, 24.33], [1.41, 1.43, 24.34], [-1.4, 4.15, 24.32], [1.42, 6.98, 24.32], [-0.01, 8.3, 25.7], [2.74, 5.54, 25.69], [2.78, 2.79, 25.71], [0.04, 2.84, 25.71], [-2.73, 5.59, 25.68], [-2.76, 2.79, 25.66], [1.5, 4.09, 27.1], [-1.48, 7.03, 27.07], [-4.11, 4.15, 27.0], [-1.41, 1.43, 26.99], [2.46, 7.99, 28.25], [-1.82, 3.87, 51.04], [-1.82, 4.25, 49.38], [2.31, 5.45, 49.39], [2.28, 8.11, 49.29], [-0.36, 2.57, 49.3], [5.14, 5.45, 49.39], [0.96, 6.94, 49.12], [-1.81, 4.02, 47.29], [0.95, 6.71, 47.35], [-1.79, 4.38, 45.4], [2.41, 5.5, 45.45], [2.33, 8.24, 45.47], [-0.39, 2.71, 45.44], [5.14, 5.45, 45.47], [0.96, 7.14, 45.52], [-1.82, 4.03, 43.6], [0.92, 6.83, 43.59], [-1.79, 4.38, 41.68], [2.41, 5.5, 41.72], [2.33, 8.24, 41.75], [-0.39, 2.71, 41.72], [5.14, 5.45, 41.74], [0.96, 7.14, 41.8], [-1.82, 4.03, 39.88], [0.92, 6.83, 39.87], [-1.79, 4.38, 37.95], [2.41, 5.5, 38.0], [2.33, 8.24, 38.03], [-0.39, 2.71, 37.99], [5.14, 5.45, 38.02], [0.96, 7.14, 38.07], [-1.82, 4.03, 36.16], [0.92, 6.83, 36.15], [-1.79, 4.38, 34.23], [2.41, 5.5, 34.28], [2.33, 8.24, 34.3], [-0.39, 2.71, 34.27], [5.14, 5.45, 34.3], [0.97, 7.13, 34.32], [-1.84, 3.91, 32.4], [0.96, 6.83, 32.34], [-2.01, 4.03, 30.63], [2.28, 5.3, 30.51], [2.4, 8.23, 30.25], [-0.46, 2.72, 30.35], [4.96, 5.34, 30.35], [0.59, 6.75, 30.45], [1.05, 6.72, 28.75], [3.72, 3.87, 51.04], [3.73, 4.25, 49.38], [-3.23, 5.45, 49.39], [2.28, 2.56, 49.29], [-0.36, 8.12, 49.3], [-0.41, 5.45, 49.39], [0.96, 1.39, 49.12], [3.74, 4.02, 47.29], [0.95, 1.16, 47.35], [3.75, 4.38, 45.4], [-3.14, 5.5, 45.45], [2.33, 2.69, 45.47], [-0.39, 8.25, 45.44], [-0.4, 5.45, 45.47], [0.96, 1.6, 45.52], [3.73, 4.03, 43.6], [0.92, 1.28, 43.59], [3.75, 4.38, 41.68], [-3.14, 5.5, 41.72], [2.33, 2.69, 41.75], [-0.39, 8.25, 41.72], [-0.4, 5.45, 41.74], [0.96, 1.6, 41.8], [3.73, 4.03, 39.88], [0.92, 1.28, 39.87], [3.75, 4.38, 37.95], [-3.14, 5.5, 38.0], [2.33, 2.69, 38.03], [-0.39, 8.25, 37.99], [-0.4, 5.45, 38.02], [0.96, 1.6, 38.07], [3.73, 4.03, 36.16], [0.92, 1.28, 36.15], [3.75, 4.38, 34.23], [-3.14, 5.5, 34.28], [2.33, 2.69, 34.3], [-0.39, 8.25, 34.27], [-0.4, 5.45, 34.3], [0.96, 1.58, 34.28], [3.75, 3.97, 32.39], [0.93, 1.23, 32.37], [3.65, 4.19, 30.63], [-3.16, 5.37, 30.5], [2.34, 2.69, 30.36], [-0.57, 8.15, 30.38], [-0.56, 5.34, 30.38], [0.93, 1.51, 30.38], [0.98, 1.1, 28.71]], "relaxed_positions_A": [[2.76, 2.77, 6.56], [-1.39, 9.7, 7.71], [1.38, 1.38, 7.71], [-1.47, 4.08, 7.66], [1.46, 7.0, 7.65], [0.02, 8.27, 9.04], [2.73, 5.56, 9.04], [-2.78, 8.31, 9.1], [-0.02, 2.81, 9.05], [-2.74, 5.52, 9.04], [2.77, 8.31, 9.02], [1.41, 4.13, 10.42], [-1.42, 6.96, 10.42], [1.41, 9.67, 10.4], [4.13, 6.96, 10.4], [2.77, 2.77, 11.83], [-2.77, 2.77, 11.83], [4.13, 4.13, 13.24], [-4.13, 6.96, 13.24], [-1.42, 4.13, 13.24], [1.42, 6.96, 13.24], [0.0, 8.32, 14.6], [2.77, 5.55, 14.6], [2.77, 2.77, 14.6], [0.0, 2.77, 14.6], [-2.77, 5.55, 14.6], [-2.77, 2.77, 14.6], [1.42, 4.13, 15.96], [-1.42, 6.96, 15.96], [1.42, 9.68, 15.96], [-1.42, 1.42, 15.96], [2.77, 2.77, 17.37], [-2.77, 2.77, 17.37], [4.13, 4.13, 18.79], [-4.13, 6.96, 18.79], [-1.42, 4.13, 18.79], [1.42, 6.96, 18.79], [0.0, 8.32, 20.15], [2.77, 5.55, 20.15], [2.77, 2.77, 20.15], [0.0, 2.77, 20.15], [-2.77, 5.55, 20.15], [-2.77, 2.77, 20.15], [1.42, 4.13, 21.5], [-1.42, 6.96, 21.5], [1.42, 9.68, 21.5], [-1.42, 1.42, 21.5], [2.77, 2.78, 22.92], [-2.76, 2.78, 22.91], [4.14, 4.14, 24.33], [1.39, 1.43, 24.33], [-1.41, 4.15, 24.31], [1.41, 6.97, 24.3], [-0.03, 8.28, 25.68], [2.72, 5.53, 25.67], [2.76, 2.78, 25.7], [0.01, 2.82, 25.7], [-2.77, 5.57, 25.66], [-2.78, 2.78, 25.64], [1.47, 4.1, 27.08], [-1.49, 7.0, 27.05], [-4.15, 4.14, 27.0], [-1.43, 1.41, 26.99], [2.55, 8.11, 28.31], [-1.82, 3.85, 50.97], [-1.82, 4.24, 49.32], [2.31, 5.43, 49.32], [2.28, 8.09, 49.22], [-0.37, 2.55, 49.23], [5.14, 5.43, 49.33], [0.95, 6.92, 49.06], [-1.81, 4.0, 47.23], [0.95, 6.69, 47.29], [-1.8, 4.36, 45.33], [2.4, 5.48, 45.38], [2.33, 8.22, 45.41], [-0.4, 2.69, 45.37], [5.14, 5.43, 45.4], [0.95, 7.13, 45.45], [-1.82, 4.01, 43.54], [0.91, 6.81, 43.53], [-1.8, 4.36, 41.61], [2.4, 5.48, 41.66], [2.33, 8.22, 41.68], [-0.4, 2.69, 41.65], [5.14, 5.43, 41.68], [0.95, 7.13, 41.73], [-1.82, 4.01, 39.82], [0.91, 6.81, 39.81], [-1.8, 4.36, 37.89], [2.4, 5.48, 37.93], [2.33, 8.22, 37.96], [-0.4, 2.69, 37.93], [5.14, 5.43, 37.95], [0.95, 7.13, 38.01], [-1.82, 4.01, 36.09], [0.91, 6.81, 36.08], [-1.8, 4.36, 34.17], [2.4, 5.48, 34.21], [2.33, 8.22, 34.24], [-0.4, 2.69, 34.2], [5.14, 5.43, 34.23], [0.96, 7.11, 34.23], [-1.83, 3.92, 32.34], [0.96, 6.78, 32.31], [-2.0, 4.02, 30.55], [2.32, 5.28, 30.46], [2.39, 8.19, 30.31], [-0.45, 2.69, 30.32], [5.0, 5.32, 30.33], [0.62, 6.74, 30.38], [1.1, 6.73, 28.7], [3.72, 3.85, 50.97], [3.73, 4.24, 49.32], [-3.24, 5.43, 49.32], [2.28, 2.54, 49.22], [-0.37, 8.1, 49.23], [-0.41, 5.43, 49.33], [0.95, 1.37, 49.06], [3.73, 4.0, 47.23], [0.95, 1.14, 47.29], [3.75, 4.36, 45.33], [-3.14, 5.48, 45.38], [2.33, 2.67, 45.41], [-0.4, 8.23, 45.37], [-0.41, 5.43, 45.4], [0.95, 1.58, 45.45], [3.72, 4.01, 43.54], [0.91, 1.26, 43.53], [3.75, 4.36, 41.61], [-3.14, 5.48, 41.66], [2.33, 2.67, 41.68], [-0.4, 8.23, 41.65], [-0.41, 5.43, 41.68], [0.95, 1.58, 41.73], [3.72, 4.01, 39.82], [0.91, 1.26, 39.81], [3.75, 4.36, 37.89], [-3.14, 5.48, 37.93], [2.33, 2.67, 37.96], [-0.4, 8.23, 37.93], [-0.41, 5.43, 37.95], [0.95, 1.58, 38.01], [3.72, 4.01, 36.09], [0.91, 1.26, 36.08], [3.75, 4.36, 34.17], [-3.14, 5.48, 34.21], [2.33, 2.67, 34.24], [-0.4, 8.23, 34.2], [-0.41, 5.43, 34.23], [0.96, 1.56, 34.2], [3.76, 3.96, 32.33], [0.94, 1.19, 32.34], [3.68, 4.16, 30.56], [-3.17, 5.34, 30.44], [2.36, 2.65, 30.35], [-0.55, 8.14, 30.32], [-0.54, 5.33, 30.32], [0.94, 1.49, 30.32], [1.0, 1.12, 28.65]], "largest_force_eV_per_A": 0.158}, "notes_on_the_results": {"warnings": ["Cu₃VSe₄'s bare levels, and so the dipole, are those of its partly filled plane, and may be far from a real surface's. So may the line-up, where the crystals hardly bond.", "The slab of WO₃ carries a field, by which its levels are put 0.30 eV lower at the interface than in its middle. The values are less sure for that.", "WO₃'s bare levels, and so the dipole, are those of its partly filled plane, and may be far from a real surface's. So may the line-up, where the crystals hardly bond.", "In r²SCAN's narrower gaps the two crystals' bands overlap, so charge that passes between them may make the offsets too small.", "Alone, the slab of Cu₃VSe₄ has rearranged, moving an atom of Cu by 3.9 Å. Its bare levels are that slab's, and the work is measured against it.", "The comparison with measurements had each search's own bare slabs and joined cell, so it doesn't test a work that is found this way."], "why_null": "Values of bare_ionisation_energy_eV and bare_electron_affinity_eV that aren't known to be sound are left out."}, "run_times": ["structure search with the learned potential PET-MAD and D3 (160 atoms): 474 s on 16 vCPUs (AMD EPYC).", "r²SCAN+rVV10 potentials and edges of a bulk crystal in our DFT code, 2 runs (8 atoms): 6 to 8 s each on 16 vCPUs (Intel Xeon).", "HSE06 band edges of a bulk crystal in our DFT code, 2 runs (8 atoms): 5 to 11 s each on 16 vCPUs (AMD EPYC, Intel Xeon).", "r²SCAN+rVV10 relaxation of a slab in our DFT code, 3 runs (64 to 160 atoms): 50 to 1,113 s each on 16 vCPUs (AMD EPYC, Intel Xeon).", "r²SCAN+rVV10 single point of a slab in our DFT code, 3 runs (64 to 160 atoms): 83 to 727 s each on 16 vCPUs (AMD EPYC, Intel Xeon).", "r²SCAN+rVV10 single point of the table's slab in our DFT code (64 atoms): 89 s on 16 vCPUs (AMD EPYC).", "r²SCAN+rVV10 single point of a slab in our DFT code, 2 runs (160 atoms): 161 to 207 s each on 32 vCPUs (AMD EPYC).", "r²SCAN+rVV10 single point of a slab in our DFT code (64 atoms): 168 s on 8 vCPUs (Intel Xeon).", "r²SCAN+rVV10 single point of a slab in our DFT code (96 atoms): 145 s on 16 vCPUs (Intel Xeon).", "potentials and band edges of a bulk crystal in our DFT code, in r²SCAN+rVV10, 2 runs (8 atoms): 5 to 6 s each on 16 vCPUs (AMD EPYC).", "search of a film's placings with the learned potential PET-MAD and D3 (160 atoms): 124 s on 16 vCPUs (AMD EPYC).", "r²SCAN+rVV10 relaxation of a slab in our DFT code (160 atoms): 416 s on 16 vCPUs (Intel Xeon).", "HSE06 band edges of Cu₃VSe₄, at listed points and over the zone, in our DFT code (8 atoms): 19 s on 16 vCPUs (AMD EPYC).", "HSE06 band edges of WO₃, at listed points and over the zone, in our DFT code (8 atoms): 8 s on 16 vCPUs (AMD EPYC)."]}